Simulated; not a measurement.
{"series": "The 180° wall on (100), with the tetragonal pattern kept and the polar layers in register, moving so that each oxygen stays within its own tetrahedron of cations, in crystals of the fluorite family on their own lattices", "what_changes": "the crystal", "about": "These values are gathered from the members' own records, and the series may have further members that aren't given here. A pair of members is compared in the methods that have both. The methods disagree on it if two put it in opposite orders, each by more than any stated margin, and it's otherwise too close to tell if one is within that margin. Signs are counted likewise. A percentage is null where the mean size is within the margin. Agreement between methods doesn't show that they're right.", "quantities": [{"quantity": "the wall's energy, in mJ/m²", "methods_and_checks": ["Plane-wave PAW DFT at 0 K in the DFT code. r²SCAN+rVV10, r²SCAN and PBEsol each have their own structures, and the LDA and HSE06 are single points on the first's, scaled to their own lattices. No directly measured wall energy was found to check these against."], "members": [{"member": "HfO₂", "r²SCAN+rVV10": 275.9, "r²SCAN": 247.8, "PBEsol": 239.3, "LDA": 265.4, "HSE06": 219.9}, {"member": "Hf₀.₅Zr₀.₅O₂ (ordered, in planes that alternate along a)", "r²SCAN+rVV10": 247.3, "r²SCAN": 220.4, "PBEsol": 215.0, "LDA": 238.7, "HSE06": 194.0}, {"member": "Hf₀.₅Zr₀.₅O₂ (ordered, in planes that alternate along b)", "r²SCAN+rVV10": 246.7, "r²SCAN": 220.2, "PBEsol": 214.9, "LDA": 237.7, "HSE06": 195.4}, {"member": "Hf₀.₅Zr₀.₅O₂ (ordered, in planes that alternate along c)", "note": "In r²SCAN+rVV10: The cell's two walls aren't alike, so the energy rests on their mean, while the step is one's.", "r²SCAN+rVV10": 251.7, "r²SCAN": 225.3, "PBEsol": 219.3, "LDA": 242.3, "HSE06": 199.0}, {"member": "Hf₀.₇₅Zr₀.₂₅O₂ (ordered, with one Zr in each 12-atom cell)", "note": "In r²SCAN+rVV10: The cell's two walls aren't alike, so the energy rests on their mean, while the step is one's.", "r²SCAN+rVV10": 262.9, "r²SCAN": 235.6, "PBEsol": 228.4, "LDA": 253.0, "HSE06": 208.0}, {"member": "ZrO₂", "r²SCAN+rVV10": 214.8, "r²SCAN": 189.6, "PBEsol": 188.4, "LDA": 209.1, "HSE06": 168.3}, {"member": "Zr₀.₇₅Hf₀.₂₅O₂ (ordered, with one Hf in each 12-atom cell)", "note": "In r²SCAN+rVV10: The cell's two walls aren't alike, so the energy rests on their mean, while the step is one's.", "r²SCAN+rVV10": 232.5, "r²SCAN": 206.8, "PBEsol": 203.2, "LDA": 224.9, "HSE06": 182.5}], "agreement": {"margin": 2.0, "all methods": {"on_each_member's_sign": {"agree": 7, "disagree": 0}, "on_each_pair's_order": {"agree": 20, "disagree": 0, "too_close_to_tell": 1}}, "r²SCAN against r²SCAN+rVV10": {"on_each_member's_sign": {"agree": 7, "disagree": 0}, "on_each_pair's_order": {"agree": 20, "disagree": 0, "too_close_to_tell": 1}, "mean_difference": -26.6, "mean_absolute_difference_as_percent_of_the_mean_size": 10.7, "mean_absolute_difference_in_changes_between_members_as_percent_of_their_mean_size": 5.0}, "PBEsol against r²SCAN+rVV10": {"on_each_member's_sign": {"agree": 7, "disagree": 0}, "on_each_pair's_order": {"agree": 20, "disagree": 0, "too_close_to_tell": 1}, "mean_difference": -31.9, "mean_absolute_difference_as_percent_of_the_mean_size": 12.9, "mean_absolute_difference_in_changes_between_members_as_percent_of_their_mean_size": 16.7}, "LDA against r²SCAN+rVV10": {"on_each_member's_sign": {"agree": 7, "disagree": 0}, "on_each_pair's_order": {"agree": 20, "disagree": 0, "too_close_to_tell": 1}, "mean_difference": -8.67, "mean_absolute_difference_as_percent_of_the_mean_size": 3.5, "mean_absolute_difference_in_changes_between_members_as_percent_of_their_mean_size": 7.9}, "HSE06 against r²SCAN+rVV10": {"on_each_member's_sign": {"agree": 7, "disagree": 0}, "on_each_pair's_order": {"agree": 20, "disagree": 0, "too_close_to_tell": 1}, "mean_difference": -52.1, "mean_absolute_difference_as_percent_of_the_mean_size": 21.1, "mean_absolute_difference_in_changes_between_members_as_percent_of_their_mean_size": 16.2}}}, {"quantity": "the barrier to one step of the whole wall, in mJ/m²", "methods_and_checks": ["Plane-wave PAW DFT at 0 K in the DFT code. r²SCAN+rVV10, r²SCAN and PBEsol each have their own structures, and the LDA and HSE06 are single points on the first's, scaled to their own lattices. These barriers are for a periodic cell, and none has been checked against a measurement. In AlN eight defects' effects on one changed by 100% of their mean size, on average, in a cell of twice the area."], "members": [{"member": "HfO₂", "r²SCAN+rVV10": 112.8, "r²SCAN": 116.1, "PBEsol": 117.4, "LDA": 119.0, "HSE06": 118.9}, {"member": "Hf₀.₅Zr₀.₅O₂ (ordered, in planes that alternate along a)", "r²SCAN+rVV10": 102.8, "r²SCAN": 105.4, "PBEsol": 110.8, "LDA": 107.7, "HSE06": 114.5}, {"member": "Hf₀.₅Zr₀.₅O₂ (ordered, in planes that alternate along b)", "r²SCAN+rVV10": 90.9, "r²SCAN": 96.8, "PBEsol": 100.4, "LDA": 99.6, "HSE06": 96.8}, {"member": "Hf₀.₅Zr₀.₅O₂ (ordered, in planes that alternate along c)", "note": "In r²SCAN+rVV10: The cell's two walls aren't alike, so the energy rests on their mean, while the step is one's.", "r²SCAN+rVV10": 100.3, "r²SCAN": 104.4, "PBEsol": 106.5, "LDA": 106.9, "HSE06": 101.7}, {"member": "Hf₀.₇₅Zr₀.₂₅O₂ (ordered, with one Zr in each 12-atom cell)", "note": "In r²SCAN+rVV10: The cell's two walls aren't alike, so the energy rests on their mean, while the step is one's.", "r²SCAN+rVV10": 101.9, "r²SCAN": 105.4, "PBEsol": 109.8, "LDA": 108.7, "HSE06": 113.1}, {"member": "ZrO₂", "r²SCAN+rVV10": 63.5, "r²SCAN": 66.8, "PBEsol": 74.4, "LDA": 71.2, "HSE06": 73.2}, {"member": "Zr₀.₇₅Hf₀.₂₅O₂ (ordered, with one Hf in each 12-atom cell)", "note": "In r²SCAN+rVV10: The cell's two walls aren't alike, so the energy rests on their mean, while the step is one's.", "r²SCAN+rVV10": 93.2, "r²SCAN": 97.4, "PBEsol": 100.3, "LDA": 101.5, "HSE06": 98.3}], "agreement": {"margin": 2.0, "all methods": {"on_each_member's_sign": {"agree": 7, "disagree": 0}, "on_each_pair's_order": {"agree": 17, "disagree": 0, "too_close_to_tell": 4}}, "r²SCAN against r²SCAN+rVV10": {"on_each_member's_sign": {"agree": 7, "disagree": 0}, "on_each_pair's_order": {"agree": 17, "disagree": 0, "too_close_to_tell": 4}, "mean_difference": 3.84, "mean_absolute_difference_as_percent_of_the_mean_size": 4.0, "mean_absolute_difference_in_changes_between_members_as_percent_of_their_mean_size": 6.9}, "PBEsol against r²SCAN+rVV10": {"on_each_member's_sign": {"agree": 7, "disagree": 0}, "on_each_pair's_order": {"agree": 18, "disagree": 0, "too_close_to_tell": 3}, "mean_difference": 7.74, "mean_absolute_difference_as_percent_of_the_mean_size": 8.1, "mean_absolute_difference_in_changes_between_members_as_percent_of_their_mean_size": 14.6}, "LDA against r²SCAN+rVV10": {"on_each_member's_sign": {"agree": 7, "disagree": 0}, "on_each_pair's_order": {"agree": 17, "disagree": 0, "too_close_to_tell": 4}, "mean_difference": 7.03, "mean_absolute_difference_as_percent_of_the_mean_size": 7.4, "mean_absolute_difference_in_changes_between_members_as_percent_of_their_mean_size": 9.3}, "HSE06 against r²SCAN+rVV10": {"on_each_member's_sign": {"agree": 7, "disagree": 0}, "on_each_pair's_order": {"agree": 18, "disagree": 0, "too_close_to_tell": 3}, "mean_difference": 7.3, "mean_absolute_difference_as_percent_of_the_mean_size": 7.7, "mean_absolute_difference_in_changes_between_members_as_percent_of_their_mean_size": 26.0}}}]}